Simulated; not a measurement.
{"subject": "Diffusion of Cu's own atoms along the coincidence interface of Cu(111) with Ti(0001)", "series": ["Solutes and the host's own atoms diffusing along the coincidence interface of Cu(111) with Ti(0001), in which the moving element changes", "Diffusion of the host's own atoms along interfaces of Cu (fcc), in which the liner or cap changes"], "method": "Plane-wave PAW r²SCAN, at a cutoff of 450 eV, with no spin–orbit coupling, zero-point energy, tunnelling or entropy. The periodic cell has 120 sites and one defect, 8.8 Å from its images. Its size is fixed, as are the atoms at its second interface, 14.7 Å away through the Cu and 9.2 Å on the other side. The perfect crystal's cell has 108 sites, and meshes that are about as dense. A learned potential proposed the defect's forms and the hops between them, some of several atoms at once, from 4.5 Å into the Cu, where heights are negative, to 1.0 Å beyond the interface. An optimiser of ours then relaxed on r²SCAN's forces the forms that might be lowest, and the forms and saddles of the lowest routes, aiming at 0.03 eV/Å, on 6 k-points and with a Gaussian smearing of 0.25 eV. Those runs had no spin. Each relaxed hop was traced from end to end, in steps that move no atom by more than about 1 Å, so a short one may have no points but its ends and its top. No frequencies were calculated. Each energy is a single point on 35 k-points, with a search for lower electronic states, extrapolated from a smearing of 0.15 eV. There the program solves a few k-points and interpolates to the rest, and the search's trials take a coarser mesh. The other methods are such single points on r²SCAN's deciding structures, on 35 k-points, scaled to their own volume of Cu: PBEsol (360 eV, lengths × 0.9964) and RPBE (360 eV, lengths × 1.0269). Lengths, charges and moments are r²SCAN's. A route is a chain of hops that carries the defect on without end, at least partly along the named direction, and its migration barrier is its highest point over that defect's lowest form. An activation energy adds the cost of forming that defect, with the host's atoms taken from or given to the perfect crystal.", "known_errors": "In random cases without a gap, a second search, twice as hard and on another potential, changed the easiest direction's value by 0.03 eV on average (2% of the mean value), and by over 0.1 eV in 4 of 32, and the other direction's by 0.02 eV on average (1% of the mean value), and by over 0.1 eV in 3 of 32. In tests, mostly of metals' grain boundaries, a new search in a cell of about twice the area changed the easiest direction's value by 0.15 eV on average (8% of the mean value), and by over 0.1 eV in 7 of 12, and the other direction's by 0.13 eV on average (6% of the mean value), and by over 0.1 eV in 3 of 11. One ordered boundary or interface at 0 K isn't a real one, which is more disordered and has many routes.", "lab_check": "This sort missed its lab check, of activation energies along wires' interfaces. Differences between liners or caps were off by 0.39 eV, or 128% of their measured size. Real liners and caps are often amorphous, and ours are crystals.", "clean_interface": {"method": "r²SCAN", "surface_cells_of_wire_and_partner": [4, 3], "angle_between_their_shortest_lattice_vectors_deg": 30.0, "wire_strain_percent": 0, "partner_principal_strains_percent": [-0.6, -0.6], "wire_thickness_A": 14.7, "partner_thickness_A": 9.2, "wire_atoms_in_a_full_layer": 12, "wire_atoms_added_at_the_interface": 0, "wires_outer_layers": [{"atoms": 12, "spacing_from_the_partners_first_layer_A": 2.27}], "pairs_across_the_interface": {"Cu-Ti": {"shortest_A": 2.49, "within_3.5_A": {"pairs_per_nm2": 54.2, "mean_A": 2.88}}}, "work_of_separation_J_m2": 3.37, "work_of_parting_one_layer_within_the_wire_J_m2": 2.93, "found_by": "learned potentials' searches over translations and the number of the wire's atoms, with the lowest forms relaxed in r²SCAN. The orientation and termination were chosen, and the interface was kept sharp."}, "doubts": ["Some of these results are doubtful; see the notes after them."], "in_the_perfect_crystal": [{"defect": "the Cu vacancy", "searched": {"PET-MAD": {"starts": 5, "forms": 1, "paths": 1}, "r²SCAN": {"forms": 1, "paths": 1}}, "forms": [{"form": "A", "emptiest_Cu_site_before_it_was_emptied": {"neighbours_A": {"Cu": [2.53, 2.53, 2.53, 2.53, 2.53, 2.53, 2.53, 2.53, 2.53, 2.53, 2.53, 2.53]}, "next_atom_beyond_those_A": 3.58, "Voronoi_volume_A3": 11.4}, "nearest_atom_to_that_site_now_A": 2.5, "over_the_lowest_form_eV": {"r²SCAN": 0.0}}], "formation_energy_eV": {"r²SCAN": 1.16, "PBEsol": 1.26, "RPBE": 1.01}, "main_hops": [{"hop": 1, "between_forms": ["A", "A"], "atoms_that_move_A": [["Cu", 2.47]], "Cu_at_the_top": {"neighbours_A": {"Cu": [2.34, 2.34, 2.34, 2.34, 2.71, 2.72, 2.72, 2.72]}, "next_atom_beyond_those_A": 3.31, "Voronoi_volume_A3": 14.4, "Bader_charge_e": 0.08}, "top_over_its_two_ends_eV": {"r²SCAN": [0.8, 0.8]}, "top_over_the_lowest_form_eV": {"r²SCAN": 0.8}}], "lowest_route_in_any_direction": {"hops_in_a_repeat": 1, "repeat_A": 2.53, "highest_hop": 1, "migration_barrier_eV": {"r²SCAN": 0.8, "PBEsol": 0.81, "RPBE": 0.69}}}, {"defect": "the Cu interstitial", "searched": {"PET-MAD": {"starts": 36, "forms": 2, "paths": 381}, "r²SCAN": {"forms": 1, "paths": 1, "further_tops_looked_at": 4}}, "forms": [{"form": "A", "Cu_atom_farthest_off_a_site": {"neighbours_A": {"Cu": [2.1, 2.23, 2.23, 2.23, 2.23, 2.5, 2.64, 2.64, 2.64, 2.64]}, "next_atom_beyond_those_A": 3.61, "Voronoi_volume_A3": 10.1, "from_the_nearest_Cu_site_A": 1.05, "Bader_charge_e": -0.12}, "host_atoms_well_off_their_sites": 2, "over_the_lowest_form_eV": {"r²SCAN": 0.0}}], "formation_energy_eV": {"r²SCAN": 3.5, "PBEsol": 3.62, "RPBE": 3.05}, "main_hops": [{"hop": 1, "between_forms": ["A", "A"], "atoms_that_move_A": [["Cu", 1.7], ["Cu", 1.7], ["Cu", 1.02], ["Cu", 1.01]], "Cu_at_the_top": {"neighbours_A": {"Cu": [2.13, 2.14, 2.21, 2.21, 2.32, 2.32, 2.59, 2.59]}, "next_atom_beyond_those_A": 3.11, "Voronoi_volume_A3": 10.1, "Bader_charge_e": -0.12}, "top_over_its_two_ends_eV": {"r²SCAN": [0.13, 0.13]}, "top_over_the_lowest_form_eV": {"r²SCAN": 0.13}}], "lowest_route_in_any_direction": {"hops_in_a_repeat": 2, "repeat_A": 7.15, "highest_hop": 1, "migration_barrier_eV": {"r²SCAN": 0.13, "PBEsol": 0.14, "RPBE": 0.12}}}], "at_the_interface": [{"defect": "the Cu vacancy", "searched": {"PET-MAD": {"starts": 16, "forms": 3, "paths": 9}, "r²SCAN": {"forms": 3, "paths": 2}}, "forms": [{"form": "A", "emptiest_Cu_site_before_it_was_emptied": {"height_A": -3.23, "neighbours_A": {"Cu": [2.5, 2.51, 2.52, 2.52, 2.52, 2.53, 2.54, 2.54, 2.54, 2.55, 2.58, 2.59]}, "next_atom_beyond_those_A": 3.49, "Voronoi_volume_A3": 11.5}, "nearest_atom_to_that_site_now_A": 2.37, "over_the_lowest_form_eV": {"r²SCAN": 0.0}}, {"form": "B", "emptiest_Cu_site_before_it_was_emptied": {"height_A": -3.23, "neighbours_A": {"Cu": [2.51, 2.51, 2.51, 2.53, 2.53, 2.53, 2.54, 2.54, 2.54, 2.55, 2.55, 2.55]}, "next_atom_beyond_those_A": 3.57, "Voronoi_volume_A3": 11.5}, "nearest_atom_to_that_site_now_A": 2.47, "over_the_lowest_form_eV": {"r²SCAN": 0.03}}, {"form": "C", "emptiest_Cu_site_before_it_was_emptied": {"height_A": -1.08, "neighbours_A": {"Cu": [2.42, 2.42, 2.42, 2.59, 2.59, 2.59, 2.64, 2.64, 2.64], "Ti": [2.75, 2.75, 2.75]}, "next_atom_beyond_those_A": 3.63, "Voronoi_volume_A3": 12.3}, "nearest_atom_to_that_site_now_A": 2.21, "over_the_lowest_form_eV": {"r²SCAN": 0.14}}], "main_hops": [{"hop": 1, "between_forms": ["B", "C"], "atoms_that_move_A": [["Cu", 2.46], ["Cu", 2.21]], "Cu_at_the_top": {"height_A": -3.12, "neighbours_A": {"Cu": [2.46, 2.48, 2.52, 2.52, 2.56, 2.56, 2.57, 2.57, 2.58, 2.58, 2.59, 2.66]}, "next_atom_beyond_those_A": 3.57, "Voronoi_volume_A3": 11.8}, "top_over_its_two_ends_eV": {"r²SCAN": [0.21, 0.1]}, "top_over_the_lowest_form_eV": {"r²SCAN": 0.23}}], "lowest_route_along_[-101]": {"hops_in_a_repeat": 2, "repeat_A": {"[-101]": 2.53, "[1-21]": 4.38}, "highest_hop": 1, "migration_barrier_eV": {"r²SCAN": 0.23, "PBEsol": 0.21, "RPBE": 0.17}}, "lowest_route_along_[1-21]": {"hops_in_a_repeat": 2, "repeat_A": {"[-101]": 2.53, "[1-21]": 4.38}, "highest_hop": 1, "migration_barrier_eV": {"r²SCAN": 0.23, "PBEsol": 0.21, "RPBE": 0.17}}}, {"defect": "the Cu interstitial", "searched": {"PET-MAD": {"starts": 77, "forms": 9, "paths": 60}, "r²SCAN": {"forms": 4, "paths": 1, "further_tops_looked_at": 1}}, "forms": [{"form": "A", "Cu_atom_farthest_off_a_site": {"height_A": 0.36, "neighbours_A": {"Ti": [2.3, 2.3, 2.3], "Cu": [2.31, 2.31, 2.32]}, "next_atom_beyond_those_A": 2.77, "Voronoi_volume_A3": 12.2, "from_the_nearest_Cu_site_A": 2.11, "moment_muB": 0.0}, "host_atoms_well_off_their_sites": 1, "over_the_lowest_form_eV": {"r²SCAN": 0.0}}, {"form": "B", "Cu_atom_farthest_off_a_site": {"height_A": 0.38, "neighbours_A": {"Ti": [2.3, 2.3, 2.3], "Cu": [2.31, 2.31, 2.31]}, "next_atom_beyond_those_A": 2.76, "Voronoi_volume_A3": 12.2, "from_the_nearest_Cu_site_A": 2.11, "moment_muB": 0.0}, "host_atoms_well_off_their_sites": 1, "over_the_lowest_form_eV": {"r²SCAN": 0.08}}, {"form": "C", "Cu_atom_farthest_off_a_site": {"height_A": 0.81, "neighbours_A": {"Ti": [2.21, 2.31, 2.33], "Cu": [2.46, 2.47, 2.47]}, "next_atom_beyond_those_A": 2.86, "Voronoi_volume_A3": 12.7, "from_the_nearest_Cu_site_A": 2.25, "moment_muB": 0.01}, "host_atoms_well_off_their_sites": 2, "over_the_lowest_form_eV": {"r²SCAN": 0.57}}, {"form": "D", "Cu_atom_farthest_off_a_site": {"height_A": 1.03, "neighbours_A": {"Ti": [2.21, 2.27, 2.28, 2.79], "Cu": [2.43, 2.62]}, "next_atom_beyond_those_A": 2.82, "Voronoi_volume_A3": 13.1, "from_the_nearest_Cu_site_A": 2.29, "moment_muB": 0.01}, "host_atoms_well_off_their_sites": 1, "over_the_lowest_form_eV": {"r²SCAN": 0.75}}], "main_hops": [{"hop": 1, "between_forms": ["A", "A"], "atoms_that_move_A": [["Cu", 2.29], ["Cu", 2.1], ["Cu", 2.08]], "Cu_at_the_top": {"height_A": -1.63, "neighbours_A": {"Cu": [2.19, 2.26, 2.29, 2.3, 2.32, 2.41, 2.53, 2.62, 2.62], "Ti": [2.83]}, "next_atom_beyond_those_A": 3.34, "Voronoi_volume_A3": 10.6}, "top_over_its_two_ends_eV": {"r²SCAN": [0.62, 0.62]}, "top_over_the_lowest_form_eV": {"r²SCAN": 0.62}}], "lowest_route_along_[-101]": {"hops_in_a_repeat": 1, "repeat_A": {"[-101]": 2.53, "[1-21]": 4.38}, "highest_hop": 1, "migration_barrier_eV": {"r²SCAN": 0.62, "PBEsol": 0.74, "RPBE": 0.48}}, "lowest_route_along_[1-21]": {"hops_in_a_repeat": 1, "repeat_A": {"[-101]": 2.53, "[1-21]": 4.38}, "highest_hop": 1, "migration_barrier_eV": {"r²SCAN": 0.62, "PBEsol": 0.74, "RPBE": 0.48}}}], "result": {"in the perfect crystal": {"carried_in_r²SCAN_by": "the Cu vacancy", "activation_energy_eV": {"r²SCAN": 1.96, "PBEsol": 2.07, "RPBE": 1.69}}, "along [-101]": {"carried_in_r²SCAN_by": "the Cu vacancy", "activation_energy_eV": {"r²SCAN": 1.39, "PBEsol": 1.47, "RPBE": 1.18}}, "along [1-21]": {"carried_in_r²SCAN_by": "the Cu vacancy", "activation_energy_eV": {"r²SCAN": 1.39, "PBEsol": 1.47, "RPBE": 1.18}}, "easiest_direction_less_the_perfect_crystal_eV": {"r²SCAN": -0.57, "PBEsol": -0.6, "RPBE": -0.51}, "agreement": "The methods agree on the sign. In r²SCAN, PBEsol and RPBE the activation energy is lower along the interface. They span 0.09 eV, or 15% of the largest.", "log10_rates": {"about": "The common logarithm of (kT/h) exp(−E/kT), per second, with that activation energy as E. The prefactor is assumed, and entropies and correlation are left out, so it may be off by a few powers of ten.", "at_100_C": {"easiest direction": {"r²SCAN": -5.9, "PBEsol": -7.0, "RPBE": -3.0, "spread": 4.0}, "perfect crystal": {"r²SCAN": -13.6, "PBEsol": -15.1, "RPBE": -9.9, "spread": 5.2}}, "at_400_C": {"easiest direction": {"r²SCAN": 2.7, "PBEsol": 2.1, "RPBE": 4.3, "spread": 2.2}, "perfect crystal": {"r²SCAN": -1.5, "PBEsol": -2.4, "RPBE": 0.5, "spread": 2.9}}}}, "structures": {"of": "the Cu vacancy, at the interface, relaxed in r²SCAN", "cell_A": [[7.5846, 4.379, 0.0], [-7.5846, 4.379, 0.0], [0.0, 0.0, 23.9018]], "interface_at_z_A": 11.95, "symbols": "Ti Ti Ti Ti Ti Ti Ti Ti Ti Cu Cu Cu Cu Cu Cu Cu Cu Cu Cu Cu Cu Ti Ti Ti Ti Ti Ti Ti Ti Ti Ti Ti Ti Ti Ti Ti Ti Ti Ti Ti Ti Ti Ti Ti Ti Ti Ti Ti Cu Cu Cu Cu Cu Cu Cu Cu Cu Cu Cu Cu Cu Cu Cu Cu Cu Cu Cu Cu Cu Cu Cu Cu Cu Cu Cu Cu Cu Cu Cu Cu Cu Cu Cu Cu Cu Cu Cu Cu Cu Cu Cu Cu Cu Cu Cu Cu Cu Cu Cu Cu Cu Cu Cu Cu Cu Cu Cu Cu Cu Cu Cu Cu Cu Cu Cu Cu Cu Cu Cu", "lowest_form_A": [[1.73, 2.94, 19.98], [-0.8, 1.48, 19.98], [1.73, 0.02, 19.99], [-0.8, 7.32, 19.98], [-3.32, 5.86, 19.98], [-0.8, 4.4, 19.99], [4.26, 7.32, 19.98], [1.73, 5.86, 19.98], [4.26, 4.4, 19.99], [0.47, 2.21, 22.22], [1.73, 0.02, 22.43], [4.26, 0.02, 22.22], [3.0, 2.22, 22.22], [-2.05, 6.59, 22.22], [-0.8, 4.4, 22.43], [1.73, 4.4, 22.22], [0.47, 6.6, 22.22], [3.0, 6.59, 22.22], [4.26, 4.4, 22.43], [6.78, 4.4, 22.22], [5.52, 6.6, 22.22], [2.56, 1.46, 13.09], [0.1, 0.04, 13.08], [0.05, 3.01, 13.08], [1.75, 2.96, 15.31], [-0.8, 1.5, 15.29], [1.74, 0.04, 15.35], [2.58, 1.48, 17.75], [0.06, 0.03, 17.74], [0.05, 2.96, 17.74], [0.02, 5.84, 13.09], [-2.43, 4.43, 13.08], [-2.49, 7.39, 13.08], [-0.79, 7.33, 15.31], [-3.32, 5.88, 15.31], [-0.79, 4.42, 15.35], [0.05, 5.86, 17.74], [-2.47, 4.41, 17.74], [-2.48, 7.34, 17.74], [5.1, 5.86, 13.01], [2.64, 4.43, 13.08], [2.55, 7.37, 13.08], [4.27, 7.33, 15.29], [1.73, 5.87, 15.31], [4.28, 4.44, 15.34], [5.1, 5.86, 17.74], [2.59, 4.41, 17.74], [2.58, 7.34, 17.74], [1.73, 1.5, 0.49], [0.48, 3.66, 0.49], [-2.07, 3.66, 0.49], [-0.8, 1.48, 0.45], [3.0, 0.74, 2.54], [1.73, 2.93, 2.56], [-0.8, 2.93, 2.55], [0.47, 0.75, 2.54], [4.27, 0.01, 4.61], [3.0, 2.19, 4.61], [0.47, 2.2, 4.63], [1.74, 0.01, 4.61], [-2.04, 3.64, 6.69], [-0.79, 1.48, 6.71], [1.73, 1.47, 6.68], [0.46, 3.65, 6.71], [0.46, 0.73, 8.74], [2.99, 0.75, 8.73], [1.71, 2.92, 8.74], [0.56, 2.11, 10.82], [1.76, 0.01, 10.88], [4.19, -0.01, 10.78], [3.07, 2.29, 10.8], [-0.79, 5.88, 0.49], [-2.04, 8.04, 0.49], [-4.61, 8.04, 0.49], [-3.32, 5.86, 0.45], [0.47, 5.12, 2.55], [-0.8, 7.31, 2.56], [-3.32, 7.31, 2.54], [-2.06, 5.12, 2.54], [1.73, 4.39, 4.62], [0.47, 6.58, 4.61], [-2.06, 6.58, 4.61], [-0.79, 4.39, 4.62], [-4.59, 8.02, 6.67], [-3.31, 5.84, 6.68], [-0.8, 5.84, 6.68], [-2.05, 8.04, 6.66], [-3.29, 7.3, 8.72], [-2.04, 5.06, 8.74], [0.45, 5.11, 8.74], [-0.79, 7.29, 8.72], [-1.98, 6.48, 10.81], [-0.76, 4.39, 10.88], [1.65, 4.39, 10.79], [0.55, 6.67, 10.8], [4.26, 5.88, 0.49], [3.01, 8.04, 0.49], [0.45, 8.04, 0.49], [1.73, 5.86, 0.45], [5.52, 5.12, 2.54], [4.26, 7.31, 2.56], [1.73, 7.31, 2.54], [2.99, 5.12, 2.54], [6.79, 4.4, 4.61], [5.53, 6.58, 4.62], [2.99, 6.57, 4.61], [4.26, 4.39, 4.6], [0.47, 8.04, 6.67], [1.73, 5.84, 6.68], [4.26, 5.84, 6.67], [3.0, 8.03, 6.66], [1.76, 7.31, 8.73], [2.99, 5.09, 8.73], [5.52, 5.13, 8.71], [4.27, 7.29, 8.71], [3.1, 6.49, 10.8], [4.29, 4.39, 10.86], [6.71, 4.39, 10.79], [5.66, 6.68, 10.69]], "top_of_the_easiest_route_A": [[1.73, 2.94, 19.98], [-0.8, 1.48, 19.98], [1.73, 0.02, 19.99], [-0.8, 7.32, 19.98], [-3.32, 5.86, 19.98], [-0.8, 4.4, 19.99], [4.26, 7.32, 19.98], [1.73, 5.86, 19.98], [4.26, 4.4, 19.99], [0.47, 2.21, 22.22], [1.73, 0.02, 22.43], [4.26, 0.02, 22.22], [3.0, 2.22, 22.22], [-2.05, 6.59, 22.22], [-0.8, 4.4, 22.43], [1.73, 4.4, 22.22], [0.47, 6.6, 22.22], [3.0, 6.59, 22.22], [4.26, 4.4, 22.43], [6.78, 4.4, 22.22], [5.52, 6.6, 22.22], [2.62, 1.42, 13.11], [0.12, -0.03, 13.09], [0.09, 2.91, 12.9], [1.72, 2.92, 15.28], [-0.75, 1.49, 15.27], [1.76, -0.01, 15.35], [2.58, 1.46, 17.74], [0.07, 0.02, 17.74], [0.06, 2.94, 17.73], [0.08, 5.8, 13.06], [-2.4, 4.36, 13.07], [-2.47, 7.34, 13.08], [-0.78, 7.29, 15.31], [-3.27, 5.85, 15.32], [-0.74, 4.34, 15.29], [0.05, 5.84, 17.74], [-2.45, 4.39, 17.74], [-2.47, 7.32, 17.76], [5.11, 5.82, 13.11], [2.64, 4.37, 13.1], [2.59, 7.33, 13.08], [4.26, 7.32, 15.32], [1.77, 5.87, 15.31], [4.29, 4.36, 15.35], [5.11, 5.84, 17.74], [2.6, 4.39, 17.74], [2.58, 7.32, 17.75], [1.72, 1.52, 0.49], [0.47, 3.68, 0.5], [-2.09, 3.68, 0.49], [-0.81, 1.5, 0.45], [2.98, 0.79, 2.55], [1.71, 2.97, 2.57], [-0.82, 2.97, 2.55], [0.44, 0.79, 2.55], [4.23, 0.07, 4.62], [2.96, 2.26, 4.63], [0.43, 2.26, 4.63], [1.7, 0.07, 4.62], [-2.09, 3.72, 6.69], [-0.85, 1.55, 6.68], [1.68, 1.55, 6.7], [0.44, 3.74, 6.71], [-0.81, 3.01, 8.78], [0.38, 0.79, 8.71], [2.9, 0.86, 8.79], [1.68, 2.99, 8.83], [0.99, 1.51, 10.93], [3.95, 0.12, 10.88], [3.13, 2.48, 10.89], [-0.81, 5.9, 0.49], [-2.06, 8.06, 0.5], [-4.62, 8.06, 0.49], [-3.34, 5.88, 0.45], [0.45, 5.16, 2.55], [-0.82, 7.35, 2.56], [-3.35, 7.35, 2.55], [-2.08, 5.16, 2.55], [1.7, 4.45, 4.62], [0.43, 6.64, 4.62], [-2.1, 6.64, 4.62], [-0.83, 4.45, 4.62], [-4.64, 8.1, 6.69], [-3.37, 5.92, 6.7], [-0.85, 5.92, 6.69], [-2.1, 8.11, 6.68], [-3.34, 7.4, 8.75], [-2.13, 5.17, 8.76], [0.4, 5.24, 8.77], [-0.83, 7.4, 8.74], [-1.99, 6.59, 10.78], [-0.84, 4.5, 10.86], [1.57, 4.5, 10.84], [0.56, 6.97, 10.88], [4.25, 5.9, 0.49], [3.0, 8.06, 0.5], [0.44, 8.06, 0.49], [1.72, 5.88, 0.45], [5.5, 5.16, 2.54], [4.24, 7.35, 2.56], [1.71, 7.35, 2.55], [2.97, 5.17, 2.54], [6.75, 4.45, 4.61], [5.49, 6.64, 4.61], [2.96, 6.64, 4.62], [4.22, 4.45, 4.61], [0.42, 8.11, 6.67], [1.69, 5.93, 6.69], [4.21, 5.92, 6.68], [2.96, 8.12, 6.69], [1.71, 7.42, 8.74], [2.93, 5.17, 8.74], [5.45, 5.23, 8.74], [4.21, 7.41, 8.75], [3.0, 6.58, 10.77], [4.23, 4.55, 10.89], [6.59, 4.52, 10.83], [5.52, 6.81, 10.84]]}, "notes_on_the_results": {"doubts": ["For the Cu vacancy, at the interface: the host can rebuild around it into a structure that is 0.46 eV lower in r²SCAN, at the relaxations' settings. That was set aside, so its forms here are only metastable, and a route through rebuilt ones might have a lower top.", "For the Cu interstitial, at the interface: in this narrow cell its displaced atoms can form a row that closes on its own image, which is no lone defect. Such forms were set aside, with the hops whose proposed paths pass them, though one such form lies 0.63 eV lower in r²SCAN, at the relaxations' settings. "]}, "run_times": ["search for forms and paths on the learned potential PET-MAD, 3 runs (119 to 121 atoms): 361 to 886 s each on 16 vCPUs (AMD EPYC).", "r²SCAN relaxations of forms, paths and saddles in the DFT code, 21 runs (107 to 121 atoms): 63 to 4,778 s each on 8 vCPUs (AMD EPYC, Intel Xeon).", "search for forms and paths on the learned potential PET-MAD, 16 runs (107 to 121 atoms): 1 to 1,938 s each on 8 vCPUs (AMD EPYC, Intel Xeon).", "r²SCAN single point, with a search for lower electronic states, in the DFT code, 12 runs (107 to 121 atoms): 30 to 177 s each on one H200.", "PBEsol stresses of the perfect crystal, for its lattice, in the DFT code (1 atoms): 4 s on 16 vCPUs (AMD EPYC).", "PBEsol single point, with a search for lower electronic states, in the DFT code, 4 runs (119 to 120 atoms): 20 to 21 s each on one H200.", "RPBE stresses of the perfect crystal, for its lattice, in the DFT code (1 atoms): 5 s on 16 vCPUs (AMD EPYC).", "RPBE single point, with a search for lower electronic states, in the DFT code, 4 runs (119 to 120 atoms): 23 s each on one H200.", "r²SCAN single point, with a search for lower electronic states, in the DFT code, 2 runs (109 to 121 atoms): 38 to 109 s each on one H100.", "PBEsol single point, with a search for lower electronic states, in the DFT code, 2 runs (121 atoms): 27 to 28 s each on one H100.", "RPBE single point, with a search for lower electronic states, in the DFT code, 2 runs (121 atoms): 27 to 28 s each on one H100.", "PBEsol single point, with a search for lower electronic states, in the DFT code, 5 runs (107 to 109 atoms): 311 to 353 s each on 8 vCPUs (AMD EPYC).", "RPBE single point, with a search for lower electronic states, in the DFT code, 5 runs (107 to 109 atoms): 325 to 378 s each on 8 vCPUs (AMD EPYC).", "r²SCAN single point, with a search for lower electronic states, in the DFT code (108 atoms): 371 s on 16 vCPUs (AMD EPYC)."]}